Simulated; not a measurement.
{"series": "Local modes of In_Sn–N_O in rutile SnO₂, by charge", "what_changes": "the charge", "about": "These values are gathered from the members' own records, and the series may have further members that aren't given here. A pair of members is compared in the methods that have both. The methods disagree on it if two put it in opposite orders, each by more than any stated margin, and it's otherwise too close to tell if one is within that margin. Signs are counted likewise. A percentage is null where the mean size is within the margin. Agreement between methods doesn't show that they're right.", "quantities": [{"quantity": "the harmonic wavenumber of the highest local vibrational mode of the defect's light atoms and their neighbours, in cm⁻¹", "methods_and_checks": ["Plane-wave PAW DFT in VASP, by finite displacements, in cells of 64 to 224 sites. Each method relaxes the defect itself, on one fixed lattice. A mode counts as local only outside the host's phonon bands, so a defect with none may still vibrate faster than one whose mode lies in a gap between them. Another method's value is for the mode that is highest in r²SCAN, though it may not be that method's own highest. It's r²SCAN's value times their ratio, which may be from a smaller cell or fewer k-points. A small v is a vacancy. For modes of heavier atoms, r²SCAN passed a check against 45 measured lines in semiconductors, with none in an oxide. It found no mode for one. Its harmonic values of the rest were 2.0% off on average and 9% at worst, and its changes between defects in one host were 8% off, with the right sign in 269 of the 270 that were over 3%. HSE06 was about 2% off, and PBEsol and RPBE 3 to 4% too low."], "members": [{"member": "+3", "note": "In r²SCAN it lies 40% above the host's phonon bands. The light atom with the largest share is N (54%), which is nearest to O at 1.35 Å and O at 1.38 Å.", "r²SCAN": 1080.0, "HSE06": 1165.0, "PBEsol": 1053.0, "RPBE": 1033.0}, {"member": "+4", "note": "In r²SCAN it lies 65% above the host's phonon bands. The light atom with the largest share is N (52%), which is nearest to O at 1.26 Å and O at 1.28 Å.", "r²SCAN": 1281.0, "HSE06": 1383.0, "PBEsol": 1250.0, "RPBE": 1241.0}], "agreement": {"margin": 10.0, "all methods": {"on_each_member's_sign": {"agree": 2, "disagree": 0}, "on_each_pair's_order": {"agree": 1, "disagree": 0}}, "HSE06 against r²SCAN": {"on_each_member's_sign": {"agree": 2, "disagree": 0}, "on_each_pair's_order": {"agree": 1, "disagree": 0}, "mean_difference": 93.5, "mean_absolute_difference_as_percent_of_the_mean_size": 7.9, "mean_absolute_difference_in_changes_between_members_as_percent_of_their_mean_size": 8.5}, "PBEsol against r²SCAN": {"on_each_member's_sign": {"agree": 2, "disagree": 0}, "on_each_pair's_order": {"agree": 1, "disagree": 0}, "mean_difference": -29.0, "mean_absolute_difference_as_percent_of_the_mean_size": 2.5, "mean_absolute_difference_in_changes_between_members_as_percent_of_their_mean_size": 2.0}, "RPBE against r²SCAN": {"on_each_member's_sign": {"agree": 2, "disagree": 0}, "on_each_pair's_order": {"agree": 1, "disagree": 0}, "mean_difference": -43.5, "mean_absolute_difference_as_percent_of_the_mean_size": 3.7, "mean_absolute_difference_in_changes_between_members_as_percent_of_their_mean_size": 3.5}}}]}